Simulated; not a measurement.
{"material": "F-43m SiGe(110) on Pnma YCrO₃(001)", "family": "junctions of semiconductors and insulators", "design": {"substrate": "YCrO3", "film": "SiGe", "fit": 1}, "method": "One abrupt interface between two stoichiometric slabs in vacuum, at 0 K, with the film strained to the substrate. Indices are on the axes of each space group's standard setting. Each crystal was relaxed beforehand in r²SCAN+rVV10 in VASP. The learned potential PET-MAD ranked its faces and endings, and with D3 chose the arrangement, and but for magnetic metals and some other magnets set the film's thinning and inner displacements and each slab's far face, which DFT holds as they are. r²SCAN+rVV10 in our DFT code (PAW, 480 eV, dipole correction) relaxed up to 6 Å on each side of the interface, and the same atoms of each slab alone, for up to three pairs of endings. The values are those of the pair with the highest work of separation less the cost of its two cuts, which is the potential's less what the bare slabs gain in DFT. Band edges are those of the unstrained bulk crystals in HSE06, plus any spin–orbit shift from r²SCAN in VASP, lined up by the atoms' potentials in each slab's middle, and followed to the interface along any field there.", "check_against_measurements": {"summary": "The valence offsets were compared with published measurements on 103 pairs, whatever face was measured, and the conduction offsets on 40, many of them derived from measured gaps. They were 0.91 and 0.93 eV off (root mean square). Half of the valence offsets were within 0.38 eV, but 19 missed by over 1 eV, and the worst by 3.9 eV. Sorted afterwards, those with a face that is said to be made neutral by a partly filled plane, or with a warning of a field, did no better than predicting no change, and those with a gap of over 6 eV were about 1.2 eV off. The work and the dipole are unchecked. About a fifth of the library was added after this comparison: most of its magnets, ordered alloys and semimetals, every crystal of over 24 atoms, and those with Pr, Nd or a noble gas.", "properties": {"valence offset": {"bar": "missed, with a mean error in a change of 0.92 eV, against a bar of 0.35 and 1.76 for predicting no change", "least_change_taken_as_resolved": "0.95 eV"}, "conduction offset": {"bar": "missed, with a mean error in a change of 0.70 eV, against a bar of 0.35 and 1.42 for predicting no change", "least_change_taken_as_resolved": "0.95 eV"}}}, "known_limit": "Our DFT code often warns that a k-mesh, which is shifted off Γ, lacks the crystal's symmetry. For 107 bulk crystals with that warning, the HSE06 gaps were within 0.1 eV of VASP's. Its effect on the slabs is untested.", "warnings": ["HSE06 can miss a magnet's gap by over 1 eV. It makes those of iron(III)'s and chromium(III)'s oxides too wide, and those of manganese(II)'s compounds too narrow.", "Nothing tests how far the two crystals would react in time, or whether this interface could be grown. Other faces, endings or oxygen contents can give very different values."], "caution": "Some of these results are doubtful; see the notes after them.", "substrate": {"formula": "YCrO3", "space_group": "Pnma", "lattice_lengths_A": [5.527, 7.524, 5.227], "face": "(001)", "cells_in_the_ending": 1, "outer_planes_before_relaxing": "O₂, O at 0.5 Å, Y₂Cr₂ at 1.0 Å, O at 1.6 Å", "on_the_relaxed_bare_face": "each element's outermost atom lies at a depth of 0.0 Å for O, 0.8 Å for Y and 0.9 Å for Cr", "space_group_note": "The group is that without the spins. The cell was relaxed in a magnetic order of lower symmetry.", "hse06_gap_eV": 4.43, "r2scan_rvv10_gap_without_spin_orbit_coupling_eV": 2.53, "spin_orbit_coupling_included": false, "bare_ionisation_energy_eV": 6.21, "bare_electron_affinity_eV": 1.77}, "film": {"formula": "SiGe", "space_group": "F-43m", "lattice_lengths_A": [5.53, 5.53, 5.53], "face": "(110)", "cells_in_the_ending": 1, "outer_planes_before_relaxing": "SiGe, SiGe at 2.0 Å", "on_the_relaxed_bare_face": "each element's outermost atom lies at a depth of 0.0 Å for Ge and 0.8 Å for Si", "note": "The lattice lengths are the unstrained crystal's, and the bare levels the strained film's.", "hse06_gap_eV": 1.01, "r2scan_rvv10_gap_without_spin_orbit_coupling_eV": 0.72, "spin_orbit_coupling_included": true, "bare_ionisation_energy_eV": 5.14, "bare_electron_affinity_eV": 4.13}, "fit": "2 cells of SiGe(110) on 1 of YCrO₃(001), with [001] along [100], in 41.6 Å² and 122 atoms; the film is strained by −0.1% and −3.8% in the plane and +1.0% along its normal", "values": {"valence_offset_eV": 2.78, "conduction_offset_eV": -0.65, "work_of_separation_J_per_m2": 2.06, "shortest_distance_across_A": 1.75, "interface_dipole_eV": 1.71, "alignment": "straddling (type I), with the lower conduction edge in SiGe and the higher valence edge in SiGe"}, "standard_errors": {}, "definitions": {"valence_offset_eV": "The film's valence edge less the substrate's.", "conduction_offset_eV": "The film's conduction edge less the substrate's.", "work_of_separation_J_per_m2": "The energy to part the interface into two relaxed slabs, with the film still strained.", "shortest_distance_across_A": "The shortest distance between an atom of the substrate and one of the film.", "interface_dipole_eV": "How far joining raises the film's levels against the substrate's, from where a common vacuum level puts them."}, "search": ["the learned potential PET-MAD, with D3's dispersion, relaxed 32 placings, and has a work of separation of 1.97 J/m² for this one", "YCrO₃ ends, before relaxing and in one cell of its face, in O₂, O at 0.5 Å, Y₂Cr₂ at 1.0 Å, O at 1.6 Å", "SiGe ends, before relaxing and in one cell of its face, in SiGe, SiGe at 2.0 Å", "the far face of SiGe, away from the interface, is capped with hydrogen, which the count of atoms includes", "the potential has no spin, and was given Ga in place of Cr"], "other_endings": [], "bonding": "shortest distance across 1.75 Å (Si–O, the film's atom first); contacts within 1.17 times their covalent radii and 0.7 Å of both atoms' shortest: Si–O 4.8 per nm² at 1.75 Å, Ge–Y 4.8 per nm² at 3.01–3.13 Å", "magnetism": ["bulk YCrO₃ is antiferromagnetic, with 2.8 µB on Cr, which came lowest from 4 collinear starts in VASP's r²SCAN before it was relaxed, by 7 meV for each magnetic atom; longer and non-collinear orders weren't tried, and the real crystal's may differ", "in our DFT code's spheres, which differ from VASP's, its magnetic atoms nearest the interface have 2.3 µB on Cr, against 2.2 µB on Cr at the bare face; inside the slab they have 2.3 µB on Cr", "YCrO₃'s cells are counted as magnetic ones, and its slab's moments needn't cancel", "YCrO₃'s edges leave out spin–orbit coupling", "with spins started as in the bulk, the joined cell has 0.0 µB, and its parts 0.0"], "moments_of_the_structures_atoms_bohr_magnetons": [-0.03, 0.03, -0.0, -0.0, 2.25, -2.25, 0.0, -0.0, 0.0, -0.0, 0.0, -0.0, -0.0, 0.0, -2.32, 2.32, -0.0, 0.0, 0.0, -0.0, -0.0, 0.0, -0.0, -0.0, 2.33, -2.33, -0.0, -0.0, 0.0, -0.0, -0.0, 0.0, 0.0, 0.0, -2.33, 2.33, 0.0, -0.0, 0.0, -0.0, 0.0, -0.0, 0.0, 0.0, 2.33, -2.33, 0.0, -0.0, -0.0, 0.0, 0.0, -0.0, 0.0, 0.0, -2.3, 2.3, 0.0, 0.0, 0.0, -0.0, -0.0, 0.0, 0.0, -0.0, 2.3, -2.3, 0.0, 0.0, -0.0, 0.0, -0.0, -0.0, -0.0, 0.0, 0.0, 0.0, 0.0, 0.0, 0.0, 0.0, 0.0, 0.0, 0.0, 0.0, 0.0, -0.0, 0.0, 0.0, 0.0, -0.0, 0.0, -0.0, 0.0, -0.0, 0.0, -0.0, 0.0, -0.0, -0.0, -0.0, -0.0, -0.0, -0.0, -0.0, -0.0, -0.0, -0.0, -0.0, -0.0, -0.0, -0.0, 0.0, -0.0, -0.0, -0.0, 0.0, -0.0, -0.0, -0.0, 0.0, -0.0, 0.0], "structure": {"cell_A": [[5.527, 0.0, 0.0], [0.0, 7.524, 0.0], [0.0, 0.0, 56.0]], "symbols": "O O O Y Cr Cr Y O O O O O O Y Cr Cr Y O O O O O O Y Cr Cr Y O O O O O O Y Cr Cr Y O O O O O O Y Cr Cr Y O O O O O O Y Cr Cr Y O O O O O O Y Cr Cr Y O O O Ge Si Ge Si Ge Si Ge Si Ge Si Ge Si Ge Si Ge Si Ge Si Ge Si Ge Si Ge Si H H Ge Si Ge Si Ge Si Ge Si Ge Si Ge Si Ge Si Ge Si Ge Si Ge Si Ge Si Ge Si H H", "substrate_atoms": 70, "positions_from_the_learned_potential_A": [[1.85, 3.59, 6.92], [1.85, 0.17, 6.92], [0.12, 5.64, 7.33], [2.95, 1.88, 7.71], [0.18, 7.49, 7.82], [0.18, 3.79, 7.82], [2.45, 5.64, 7.73], [5.23, 1.88, 7.99], [3.91, 4.14, 8.78], [3.91, 7.14, 8.78], [1.08, 4.11, 9.49], [1.08, 7.18, 9.49], [2.55, 1.88, 9.85], [5.15, 5.64, 10.26], [2.78, 7.52, 10.4], [2.78, 3.77, 10.4], [0.35, 1.88, 10.49], [2.97, 5.64, 10.95], [4.42, 3.33, 11.43], [4.43, 0.43, 11.43], [1.67, 3.35, 12.02], [1.67, 0.41, 12.02], [0.2, 5.64, 12.47], [3.14, 1.88, 12.93], [0.0, 0.0, 13.03], [0.0, 3.76, 13.03], [2.39, 5.64, 13.12], [5.33, 1.88, 13.58], [3.86, 4.17, 14.03], [3.86, 7.12, 14.03], [1.1, 4.17, 14.63], [1.1, 7.12, 14.63], [2.57, 1.88, 15.08], [5.15, 5.64, 15.54], [2.76, 0.0, 15.64], [2.76, 3.76, 15.64], [0.38, 1.88, 15.73], [2.96, 5.64, 16.2], [4.43, 3.35, 16.65], [4.43, 0.41, 16.65], [1.67, 3.35, 17.24], [1.67, 0.41, 17.24], [0.2, 5.64, 17.7], [3.14, 1.88, 18.16], [0.0, 0.0, 18.25], [0.0, 3.76, 18.25], [2.39, 5.64, 18.35], [5.33, 1.88, 18.81], [3.84, 4.16, 19.25], [3.84, 7.12, 19.25], [1.12, 4.14, 19.89], [1.12, 7.14, 19.89], [2.56, 1.88, 20.44], [5.15, 5.64, 20.72], [2.79, 0.0, 20.9], [2.79, 3.76, 20.9], [0.32, 1.88, 20.95], [2.93, 5.64, 21.44], [4.56, 3.58, 21.73], [4.56, 0.18, 21.73], [1.86, 3.46, 22.76], [1.86, 0.3, 22.76], [0.29, 5.64, 23.02], [2.99, 1.88, 23.9], [0.01, 0.01, 23.35], [0.01, 3.76, 23.36], [2.6, 5.64, 23.62], [5.21, 1.88, 23.5], [4.03, 3.98, 24.67], [4.03, 7.31, 24.67], [3.46, 7.52, 47.84], [2.07, 1.88, 47.86], [0.72, 5.64, 45.9], [4.82, 7.52, 45.9], [3.48, 7.52, 43.92], [2.06, 5.64, 43.92], [0.72, 5.63, 41.95], [4.82, 7.52, 41.95], [3.48, 7.52, 39.98], [2.06, 5.63, 39.98], [0.72, 5.63, 38.0], [4.82, 7.52, 38.0], [3.48, 7.52, 36.03], [2.06, 5.63, 36.03], [0.72, 5.63, 34.06], [4.82, 7.52, 34.06], [3.48, 7.52, 32.08], [2.06, 5.63, 32.08], [0.71, 5.64, 30.12], [4.82, 7.52, 30.09], [3.46, 7.52, 28.12], [2.05, 5.64, 28.15], [0.9, 5.64, 26.1], [4.9, 7.45, 26.18], [4.37, 0.0, 49.08], [1.17, 1.88, 49.05], [3.46, 3.76, 47.84], [2.07, 5.64, 47.86], [0.72, 1.88, 45.9], [4.82, 3.76, 45.9], [3.48, 3.75, 43.92], [2.06, 1.87, 43.92], [0.72, 1.87, 41.95], [4.82, 3.75, 41.95], [3.48, 3.75, 39.98], [2.06, 1.87, 39.98], [0.72, 1.87, 38.0], [4.82, 3.75, 38.0], [3.48, 3.75, 36.03], [2.06, 1.87, 36.03], [0.72, 1.87, 34.06], [4.82, 3.75, 34.06], [3.48, 3.75, 32.08], [2.06, 1.87, 32.08], [0.72, 1.87, 30.11], [4.82, 3.75, 30.09], [3.46, 3.75, 28.12], [2.02, 1.88, 28.11], [0.82, 1.88, 26.05], [4.9, 3.83, 26.18], [4.37, 3.76, 49.08], [1.17, 5.64, 49.05]], "relaxed_positions_A": [[1.85, 3.59, 6.92], [1.85, 0.17, 6.92], [0.12, 5.64, 7.33], [2.95, 1.88, 7.71], [0.18, 7.49, 7.82], [0.18, 3.79, 7.82], [2.45, 5.64, 7.73], [5.23, 1.88, 7.99], [3.91, 4.14, 8.78], [3.91, 7.14, 8.78], [1.08, 4.11, 9.49], [1.08, 7.18, 9.49], [2.55, 1.88, 9.85], [5.15, 5.64, 10.26], [2.78, 7.52, 10.4], [2.78, 3.77, 10.4], [0.35, 1.88, 10.49], [2.97, 5.64, 10.95], [4.42, 3.33, 11.43], [4.43, 0.43, 11.43], [1.67, 3.35, 12.02], [1.67, 0.41, 12.02], [0.2, 5.64, 12.47], [3.14, 1.88, 12.93], [0.0, 0.0, 13.03], [0.0, 3.76, 13.03], [2.39, 5.64, 13.12], [5.33, 1.88, 13.58], [3.86, 4.17, 14.03], [3.86, 7.12, 14.03], [1.1, 4.17, 14.63], [1.1, 7.12, 14.63], [2.57, 1.88, 15.08], [5.15, 5.64, 15.54], [2.76, 0.0, 15.64], [2.76, 3.76, 15.64], [0.38, 1.88, 15.73], [2.96, 5.64, 16.2], [4.43, 3.35, 16.65], [4.43, 0.41, 16.65], [1.67, 3.35, 17.24], [1.67, 0.41, 17.24], [0.2, 5.64, 17.7], [3.14, 1.88, 18.16], [0.0, 0.0, 18.25], [0.0, 3.76, 18.25], [2.39, 5.64, 18.35], [5.33, 1.88, 18.81], [3.85, 4.15, 19.23], [3.85, 7.13, 19.23], [1.13, 4.14, 19.86], [1.13, 7.14, 19.86], [2.6, 1.88, 20.38], [5.19, 5.64, 20.76], [2.81, -0.01, 20.86], [2.81, 3.77, 20.86], [0.37, 1.88, 20.99], [2.95, 5.64, 21.37], [4.56, 3.59, 21.75], [4.56, 0.17, 21.75], [1.82, 3.43, 22.61], [1.82, 0.33, 22.61], [0.33, 5.64, 22.97], [3.03, 1.88, 23.71], [0.04, 0.01, 23.4], [0.04, 3.76, 23.4], [2.6, 5.64, 23.54], [5.23, 1.88, 23.43], [3.93, 3.96, 24.6], [3.93, 7.32, 24.6], [3.43, 7.53, 47.74], [2.03, 1.88, 47.75], [0.68, 5.64, 45.79], [4.79, 7.52, 45.79], [3.45, 7.52, 43.82], [2.03, 5.64, 43.82], [0.68, 5.64, 41.85], [4.79, 7.52, 41.85], [3.44, 7.52, 39.87], [2.03, 5.64, 39.87], [0.68, 5.64, 37.9], [4.79, 7.52, 37.9], [3.44, 7.52, 35.92], [2.03, 5.64, 35.92], [0.68, 5.64, 33.95], [4.79, 7.52, 33.95], [3.44, 7.52, 31.98], [2.03, 5.64, 31.98], [0.68, 5.64, 30.01], [4.79, 7.52, 30.0], [3.43, 7.53, 28.03], [2.02, 5.64, 28.04], [0.84, 5.64, 25.98], [4.83, 7.46, 26.08], [4.34, 0.0, 48.98], [1.14, 1.88, 48.95], [3.43, 3.76, 47.74], [2.03, 5.64, 47.75], [0.68, 1.88, 45.79], [4.79, 3.76, 45.79], [3.45, 3.76, 43.82], [2.03, 1.88, 43.82], [0.68, 1.88, 41.85], [4.79, 3.76, 41.85], [3.44, 3.76, 39.87], [2.03, 1.88, 39.87], [0.68, 1.88, 37.9], [4.79, 3.76, 37.9], [3.44, 3.76, 35.92], [2.03, 1.88, 35.92], [0.68, 1.88, 33.95], [4.79, 3.76, 33.95], [3.44, 3.76, 31.98], [2.03, 1.88, 31.98], [0.69, 1.88, 30.01], [4.79, 3.75, 30.0], [3.43, 3.74, 28.03], [1.97, 1.88, 28.01], [0.79, 1.88, 25.9], [4.83, 3.82, 26.08], [4.34, 3.77, 48.98], [1.14, 5.65, 48.95]], "largest_force_eV_per_A": 0.064}, "notes_on_the_results": {"warnings": ["Alone, the slab of SiGe has states deep in its gap, as a face that isn't fully reconstructed does. Its bare levels, the dipole and the work may therefore be far from a real surface's, and so may the line-up where the crystals hardly bond."]}, "run_times": ["structure search with the learned potential PET-MAD and D3 (122 atoms): 241 s on 16 vCPUs (AMD EPYC).", "r²SCAN+rVV10 potentials and edges of a bulk crystal in our DFT code, 2 runs (2 to 20 atoms): 3 to 12 s each on 16 vCPUs (AMD EPYC).", "HSE06 band edges of a bulk crystal in our DFT code, 2 runs (2 to 20 atoms): 4 to 19 s each on 16 vCPUs (AMD EPYC).", "r²SCAN+rVV10 relaxation of a slab in our DFT code, 3 runs (52 to 122 atoms): 117 to 991 s each on 16 vCPUs (Intel Xeon).", "r²SCAN+rVV10 single point of a slab in our DFT code, 3 runs (52 to 122 atoms): 31 to 555 s each on 16 vCPUs (AMD EPYC, Intel Xeon)."]}